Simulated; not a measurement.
{"property": "nucleation of a metal on a surface: a small cluster, flat against heaped", "metal": "Pd", "atoms": 4, "substrate": "W(110)", "series": ["Pd clusters on W(110), by the number of atoms", "Clusters of 4 atoms on W(110), by the metal", "Clusters of 4 Pd atoms, by the substrate"], "slab": "The slab was cut from the bulk crystal, and its lowest 48 atoms are held. Its cell has 96 atoms.", "method": "Plane-wave PAW DFT, with a dipole correction, a 3×3 k-mesh and 0.15 eV of Gaussian smearing, from which the energies are extrapolated to none. r²SCAN+rVV10 (cutoff 450 eV) chose the structures. RPBE (420 eV) and PBEsol (420 eV) relaxed those again wherever they give a value, with no wider search. Each of these has its own lattice constant. In the DFT code each final energy had a search for lower electronic states with collinear spins, which doesn't try every magnetic order. There is no spin–orbit, zero-point or thermal term, and no vibrations were calculated. The free atom is in each method's lowest state, which needn't be the real atom's.", "search": "The learned potentials PET-MAD-S v1.6.0 and PET-OMat-S v1.0.0 (with D3) relaxed 200 random, grown and altered starts, and any that split or came within 4.3 Å of its periodic image was dropped. r²SCAN+rVV10 at 450 eV on a 2×2 k-mesh shifted off Γ began to relax 10 of their low structures, and went on with 6, of which 2 had the full settings. A potential also chose some of the relaxations' steps, but every structure here ends on DFT's own forces (at most 0.06 eV/Å, or 0.08 in the other relaxed methods).", "definitions": "A cluster is heaped if an atom sits on top of others, or stands over 1.2 Å above one and clearly further from the slab, so an upright one counts. Any other is called flat, and can be tilted, puckered or even three-dimensional. Either may be a saddle. One under which a bond of the slab has parted counts apart, as reacted. Reactions, alloying and defects weren't searched for. But for their difference, the energies are of the lower of flat and heaped, and a positive binding is a gain.", "known_errors": "This method missed our own marks against measurements. In r²SCAN+rVV10, dimers' binding on metals had a median error of 47% (0.09 eV; always guessing the measured median gives 34%), too strong in 6 of 14, with the right sign in 10 of 11 changes over 0.1 eV. Lone atoms' binding, nearly all on metals, had a median error of 26% (0.53 eV; always guessing the measured median gives 15%), too strong in 21 of 26, with the right sign in 48 of 62 changes over 0.1 eV. Whether the flat cluster of six is the lower gave the observed wetting in 50 of 59 pairs, and wrongly said 'wets' in 9 and 'does not wet' in 0, while guessing that metals alone are wetted gets 50. No nitride, silica or passivated face was among these. A search of twice the effort from another seed, on 25 random pairs of this sort, ended over 0.1 eV lower for 8 of 129 structures and as much higher for 1 (by at most 1.2 eV, or 11% of that one's binding against free atoms). It found 6 forms that the first hadn't, and missed 3. With a denser mesh (and a metal one layer thicker) or a wider sheet, the binding per atom of 12 clusters of four against free atoms moved by at most 0.09 eV (2%). Heaped less flat moved by at most 0.11 eV (10% of its mean size), but for one case whose new search missed the lowest heap, by 2.0 eV.", "doubts": ["Bulk Pd is magnetic in r²SCAN+rVV10 and RPBE, which the real metal isn't."], "energies_eV": {"heaped less flat, for the whole cluster (positive if flat is lower)": {"r²SCAN+rVV10": 2.25, "RPBE": 1.98, "PBEsol": 2.17}, "binding per atom, against lone adatoms": {"r²SCAN+rVV10": 0.11, "RPBE": 0.03, "PBEsol": 0.12}, "binding of the last atom, against a lone adatom": {"r²SCAN+rVV10": 0.16, "RPBE": 0.06, "PBEsol": 0.19}, "energy per atom over the bulk metal": {"r²SCAN+rVV10": -0.7, "RPBE": -0.91, "PBEsol": -0.71}, "binding per atom, against free atoms": {"r²SCAN+rVV10": 5.14, "RPBE": 4.01, "PBEsol": 5.15}, "binding against two clusters, of 2 and 2 atoms": {"r²SCAN+rVV10": 0.24, "RPBE": 0.11, "PBEsol": 0.27}}, "agreement_on_the_sign": {"heaped less flat, for the whole cluster (positive if flat is lower)": "all 3 methods agree", "binding per atom, against lone adatoms": "too close to tell, as a value is within 0.04 eV of zero"}, "structures_in_r²SCAN+rVV10": {"surface_cell_ang": [[10.95, -7.74], [7.3, 10.33]], "flat": {"shape": "a line", "raised_atoms": 0, "distances_between_neighbours_ang": [2.76, 2.8, 2.8], "each_atom's_nearest_in_the_slab_ang": ["W 2.55, W 2.57, W 2.90", "W 2.57, W 2.58, W 2.94, W 2.94", "W 2.58, W 2.58, W 2.91", "W 2.54, W 2.57, W 2.88"], "heights_over_the_clean_slab's_highest_atom_but_H_ang": [1.97, 2.0, 2.0, 1.97], "largest_move_of_a_slab_atom_but_H_ang": 0.13, "bader_charge_e": -2.05, "atoms'_Hirshfeld_moments_muB": [0.0, 0.0, 0.0, 0.0], "moment_of_the_cell_muB": 0.0, "work_function_eV": 4.49, "binding_within_the_cluster_lifted_off_and_frozen_eV": 3.3, "binding_of_that_frozen_cluster_to_the_slab_eV": 17.27, "distance_to_its_periodic_image_ang": 8.2, "atoms_from_its_middle_ang": ["Pd 4.18 0.01 -0.02", "Pd 1.38 -0.01 0.02", "Pd -1.38 0.01 0.02", "Pd -4.18 -0.01 -0.01"], "nearest_slab_atoms_ang": ["W -5.07 -1.36 -1.98", "W 5.10 1.35 -1.98", "W 3.13 -1.36 -1.92", "W -3.10 1.34 -1.92", "W 0.38 -1.37 -1.93", "W -2.35 -1.37 -1.94", "W -0.35 1.35 -1.93", "W 2.38 1.35 -1.94", "W -5.88 1.28 -1.94", "W 5.91 -1.29 -1.94"]}, "heaped": {"shape": "three-dimensional", "raised_atoms": 1, "distances_between_neighbours_ang": [2.6, 2.62, 2.62, 2.89, 2.89, 3.23], "each_atom's_nearest_in_the_slab_ang": ["W 2.54, W 2.58, W 2.79", "W 2.54, W 2.58, W 2.79", "W 3.91", "W 2.54, W 2.54, W 2.88"], "heights_over_the_clean_slab's_highest_atom_but_H_ang": [1.99, 1.99, 3.93, 1.97], "largest_move_of_a_slab_atom_but_H_ang": 0.11, "bader_charge_e": -1.58, "atoms'_Hirshfeld_moments_muB": [0.0, 0.0, 0.0, 0.0], "moment_of_the_cell_muB": 0.0, "work_function_eV": 4.7, "binding_within_the_cluster_lifted_off_and_frozen_eV": 6.83, "binding_of_that_frozen_cluster_to_the_slab_eV": 11.5, "distance_to_its_periodic_image_ang": 9.4, "atoms_from_its_middle_ang": ["Pd 1.56 0.88 -0.48", "Pd -0.30 -1.77 -0.48", "Pd 0.07 -0.05 1.46", "Pd -1.32 0.94 -0.50"], "nearest_slab_atoms_ang": ["W 0.43 -0.30 -2.42", "W -2.34 -0.40 -2.41", "W -0.41 2.34 -2.41", "W 2.33 2.34 -2.46", "W -1.43 -2.98 -2.46", "W 1.34 -2.90 -2.42", "W 3.18 -0.29 -2.42", "W -3.17 2.24 -2.42"]}}, "lone_adatom": {"binding_against_the_free_atom_eV": {"r²SCAN+rVV10": 5.04, "RPBE": 3.97, "PBEsol": 5.03}, "in_r²SCAN+rVV10": {"each_atom's_nearest_in_the_slab_ang": ["W 2.55, W 2.55, W 2.92"], "heights_over_the_clean_slab's_highest_atom_but_H_ang": [1.96], "largest_move_of_a_slab_atom_but_H_ang": 0.07, "bader_charge_e": -0.53, "atoms'_Hirshfeld_moments_muB": [0.0], "moment_of_the_cell_muB": 0.0, "work_function_eV": 4.78}}, "free_atom's_unpaired_electrons": {"r²SCAN+rVV10": 0.0, "RPBE": 0.0, "PBEsol": 0.0}, "bulk_metal_cohesive_energy_eV": {"r²SCAN+rVV10": 4.44, "RPBE": 3.09, "PBEsol": 4.44}, "clean_slab_in_r²SCAN+rVV10": {"work_function_eV": 4.98}, "other_runs": "Those of the lone adatom, the clean slab and the other references are in this pair's record of two atoms, and each smaller cluster's in its own.", "run_times": ["search for a cluster's structures on the learned potential PET-MAD-S v1.6.0 (100 atoms): 316 s on 8 vCPUs (Intel Xeon).", "search for a cluster's structures on the learned potential PET-OMat-S v1.0.0 (100 atoms): 271 s on 8 vCPUs (Intel Xeon).", "r²SCAN+rVV10 points of a first look at a cluster (first steps chosen on PET-MAD-S v1.6.0, corrected to them), in the DFT code, 5 runs (100 atoms): 162 to 403 s each on 8 vCPUs (AMD EPYC, Intel Xeon).", "r²SCAN+rVV10 points of a first look at a cluster (first steps chosen on PET-OMat-S v1.0.0, corrected to them), in the DFT code, 5 runs (100 atoms): 197 to 271 s each on 8 vCPUs (AMD EPYC, Intel Xeon).", "r²SCAN+rVV10 points that relax a cluster (first steps chosen on PET-OMat-S v1.0.0, corrected to them), in the DFT code (100 atoms): 629 s on 8 vCPUs (Intel Xeon).", "r²SCAN+rVV10 points that relax a cluster, with the search for lower states (first steps chosen on PET-OMat-S v1.0.0, corrected to them), in the DFT code (100 atoms): 788 s on 32 vCPUs (Intel Xeon).", "r²SCAN+rVV10 points that relax a cluster, with the search for lower states (first steps chosen on PET-MAD-S v1.6.0, corrected to them), in the DFT code (100 atoms): 2,031 s on 32 vCPUs (Intel Xeon).", "RPBE points that relax a cluster, with the search for lower states (first steps chosen on PET-OMat-S v1.0.0, corrected to them), in the DFT code (100 atoms): 538 s on 32 vCPUs (AMD EPYC 9755).", "PBEsol points that relax a cluster, with the search for lower states (first steps chosen on PET-OMat-S v1.0.0, corrected to them), in the DFT code (100 atoms): 422 s on 32 vCPUs (AMD EPYC 9755).", "r²SCAN+rVV10 single points of a cluster lifted off its slab, with the search for lower states, in the DFT code, 2 runs (4 atoms): 76 to 118 s each on 8 vCPUs (AMD EPYC, AMD EPYC 9755).", "RPBE points that relax a cluster, with the search for lower states (first steps chosen on PET-MAD-S v1.6.0, corrected to them), in the DFT code (100 atoms): 317 s on 32 vCPUs (AMD EPYC).", "PBEsol points that relax a cluster, with the search for lower states (first steps chosen on PET-MAD-S v1.6.0, corrected to them), in the DFT code (100 atoms): 384 s on 32 vCPUs (AMD EPYC 9755)."]}